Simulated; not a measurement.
{"property": "local vibrational modes of a defect", "host": "crystalline InGaZnO₄, with Ga and Zn ordered in rows", "formula": "InGaZnO4", "defect": "N on a site of O paired with an interstitial H", "symbol": "N_O–H_i", "charge": "0", "space_group_of_the_host": "P2/m", "series": ["Local modes of an interstitial H paired with another defect, in crystalline InGaZnO₄, with Ga and Zn ordered in rows", "Local modes of N_O–H_i in crystalline InGaZnO₄, with Ga and Zn ordered in rows, by charge", "Local modes of N_O–H_i(0) across hosts"], "method": "Every value is calculated by DFT, and not measured, in the plane-wave PAW program VASP 6.6.1, and is in the meta-GGA r²SCAN unless it's under another method's name. The cell has 84 sites, on the lattice of r²SCAN in our DFT code, with one mean-value k-point, a cutoff of 500 eV and the PAW files Ga_d_GW, H_GW, In_d, N_GW_new, O_GW_new and Zn_GW. Each run began with a rough one in PBEsol. The form and spin that it starts from were the lowest at this charge in HSE06, in a search of many sites, shapes and spins in our DFT code, on an earlier build, in which this charge is stable for some Fermi levels. That leaves out states whose carrier spreads into the host's bands. Such a search misses a lower form in about 4% of cases. r²SCAN relaxed that start, and moved each light atom (H#2 and N#1) by ±0.02 Å along three axes. The other force constants began as the perfect supercell's in r²SCAN, with guessed springs for new bonds. Those that a local mode needs were then calculated, by further moves along it, until at least 95% of it lay along calculated moves. That analysis is by our own code. To compare methods, the screened hybrid HSE06 and the GGAs PBEsol and RPBE were each set to relax the defect in that cell, and to move it there along the highest of those modes, up to three (only the highest of a degenerate set), allowing for a small change in their shape. All keep that one lattice. Each method's own would change its values. A stretch's anharmonic levels solve Schrödinger's equation on r²SCAN's curve along that mode alone. That leaves out its coupling to bends, rotation and the neighbours' own motion, which matters most for H between two atoms or in a strong hydrogen bond. There is no dispersion term, spin–orbit coupling, temperature or zero-point expansion of the lattice.", "lab_check": "For modes of H, r²SCAN passed a check against 43 measured lines, mostly stretches, in Si, Ge, III–V and II–VI compounds and oxides. Taking the anharmonic fundamental where one is given, it was 3.3% off on average and 12% at worst, and its changes between defects in one host were 15% off, with the right sign in all 61 that were over 3%. Ten of those stretches have only a harmonic value, which was 5% too high on average. With the same anharmonic shifts, HSE06 was about 4% off (mostly too high), PBEsol 6% (mostly too low) and RPBE 3%. For modes of heavier atoms, r²SCAN passed a check against 45 measured lines in semiconductors, with none in an oxide. It found no mode for one. Its harmonic values of the rest were 2.0% off on average and 9% at worst, and its changes between defects in one host were 8% off, with the right sign in 269 of the 270 that were over 3%. HSE06 was about 2% off, and PBEsol and RPBE 3 to 4% too low. Over both H and heavier atoms, 45 isotope shifts were 4.6% off. Most of the measured lines were read in abstracts, reviews and tables, and no mode in a gap of the host's bands was among them.", "known_error": "In 95 defects in oxides, nitrides and other crystals with wide gaps, a cell of about twice this size changed local modes by 0.5% on average and 2.6% at most, but for one that relaxed otherwise. A 2×2×2 k-mesh changed those of about 120 defects by 0.2% on average and 3% at most. Harder PAW files at 950 eV changed 115 defects' modes by 0.5% on average and 7% at most. Moving every atom changed three defects' by at most 0.2%. A mode near a band's edge can count as local in one cell and not in another, and one can be missed if it's weakly localised, above all in a gap, or if it lies mostly on a displaced neighbour. Under 1,000 cm⁻¹ HSE06's values, which come from its forces, are now and then rough. ", "definitions": "A local mode here lies outside the perfect crystal's phonon bands (over 1% above their top, or in a gap and 2.5% clear of them), and has at least 30% of its kinetic energy on the light atoms and their neighbours. The defect's other atoms may have modes of their own, which are given apart, and only where they were calculated and lie over 2% above the bands. The point group is that of the atoms within about 3 Å of the defect, to 0.05 Å. Modes that it makes degenerate are given as one, at their mean, since the cell's shape and its k-points can split them, and can lower the point group too. Wavenumbers are harmonic unless they're called anharmonic, and are for each element's commonest isotope. Whether a mode shows in infrared absorption or Raman scattering isn't calculated. A light atom's force constants and own wavenumbers are with every other atom held, along its three principal axes, and aren't lines of a spectrum. Its quartiles are those of the wavenumbers among which its kinetic energy along that axis is shared once all atoms move. Inside the host's bands these are rough, since they rest mostly on the perfect crystal's force constants, and are no sharp lines. A small v is a vacancy.", "structure_in_r²SCAN": {"shape": "One N lies on a 4-fold site of O, with 1 H at 1.01 Å, 2 Ga at 1.92 Å and 1 Zn at 2.00 Å. One H lies between the sites, with 1 N at 1.01 Å, 3 O at 2.05 to 2.25 Å, 1 Zn at 2.09 Å, 2 Ga at 2.22 Å and 1 In at 2.28 Å. Those two atoms are 1.01 Å apart.", "point_group": "Cs", "atoms_Å": {"N#1": "0.000 0.000 0.000", "H#2": "0.136 0.083 -1.000", "Ga#3": "0.009 -1.917 -0.037", "Ga#4": "-1.659 0.959 -0.034", "Zn#5": "1.738 0.998 -0.029", "O#6": "1.636 0.939 -2.103"}, "largest_force_left_eV/Å": 0.004}, "electrons_in_r²SCAN": {"net_spin_μB": 0, "least_gap_within_one_spin_at_the_k_point_eV": 2.91, "energies_of_other_net_spins_above_it_unrelaxed_eV": {"2 μB": 2.92}}, "top_of_the_host's_phonon_bands_in_r²SCAN": "697 cm⁻¹, from the force constants of a perfect cell of 168 sites. Those lack the long-range field of the longest longitudinal optical waves, which may lie higher, or in a gap. Without that field a gap among the optical bands can also close, and a mode in it then isn't listed.", "local_modes": [{"r²SCAN_wavenumber_cm⁻¹": 3516, "degeneracy": 1, "lies": "404% above the host's phonon bands", "motion": "It mainly stretches N#1–H#2.", "shares_of_its_kinetic_energy": {"H#2": 0.94, "N#1": 0.06}, "moves_for_a_longest_of_1": {"N#1": "-0.01 -0.01 0.07", "H#2": "0.12 0.07 -0.99"}, "changes_of_bonds_with_those_moves": {"N#1–H#2": 1.07}, "isotopes_in_r²SCAN": [{"change": "D in place of H at H#2", "wavenumber_cm⁻¹": 2558, "shift_cm⁻¹": -957.6, "ratio_of_H's_to_D's": 1.374}, {"change": "¹⁵N in place of ¹⁴N at N#1", "wavenumber_cm⁻¹": 3509, "shift_cm⁻¹": -6.7}], "anharmonic_in_r²SCAN": {"fundamental_cm⁻¹": 3384, "change_from_the_harmonic_%": -3.7, "first_overtone_cm⁻¹": 6639, "fundamental_with_D_cm⁻¹": 2488, "ratio_of_H's_to_D's": 1.36, "change_in_N#1–H#2_in_Å_and_energy_in_eV": ["-0.257 2.620", "-0.128 0.469", "0.000 0.000", "0.128 0.273", "0.257 0.862", "0.385 1.565"]}, "by_method_cm⁻¹": {"r²SCAN": 3516, "HSE06": 3561, "PBEsol": 3356, "RPBE": 3433}, "methods'_range_as_%_of_their_mean": 5.9}, {"r²SCAN_wavenumber_cm⁻¹": 990, "degeneracy": 1, "lies": "42% above the host's phonon bands", "motion": "H#2 moves across its bond to N#1: a bend, or wag.", "shares_of_its_kinetic_energy": {"H#2": 0.92, "N#1": 0.07}, "moves_for_a_longest_of_1": {"N#1": "0.04 -0.06 0.00", "H#2": "-0.51 0.86 0.00"}, "isotopes_in_r²SCAN": [{"change": "D in place of H at H#2", "no_value": "It then mixes with other modes, or no longer counts as local."}, {"change": "¹⁵N in place of ¹⁴N at N#1", "wavenumber_cm⁻¹": 988, "shift_cm⁻¹": -2.1}], "by_method_cm⁻¹": {"r²SCAN": 990, "HSE06": 993, "PBEsol": 955, "RPBE": 977}, "methods'_range_as_%_of_their_mean": 3.9}, {"r²SCAN_wavenumber_cm⁻¹": 931, "degeneracy": 1, "lies": "34% above the host's phonon bands", "motion": "H#2 moves across its bond to N#1: a bend, or wag.", "shares_of_its_kinetic_energy": {"H#2": 0.95, "N#1": 0.02}, "moves_for_a_longest_of_1": {"H#2": "0.85 0.51 0.13"}, "isotopes_in_r²SCAN": [{"change": "D in place of H at H#2", "no_value": "It then mixes with other modes, or no longer counts as local."}, {"change": "¹⁵N in place of ¹⁴N at N#1", "wavenumber_cm⁻¹": 931, "shift_cm⁻¹": -0.6}], "by_method_cm⁻¹": {"r²SCAN": 931, "HSE06": 924, "PBEsol": 882, "RPBE": 908}, "methods'_range_as_%_of_their_mean": 5.4}], "light_atoms_in_r²SCAN": [{"atom": "H#2", "neighbours_Å": {"N#1": 1.013}, "nearest_N_O_or_F_that_it_faces": "O#6, at 2.05 Å from it and 2.83 Å from N#1, with an angle of 132° at the H", "principal_axes": [{"axis": "-0.12 -0.07 0.99", "force_constant_eV/Å²": 43.2, "own_wavenumber_cm⁻¹": 3415, "quartiles_cm⁻¹": [3520, 3520, 3520]}, {"axis": "-0.52 0.86 0.00", "force_constant_eV/Å²": 3.44, "own_wavenumber_cm⁻¹": 963, "quartiles_cm⁻¹": [990, 990, 990]}, {"axis": "-0.85 -0.51 -0.14", "force_constant_eV/Å²": 3.1, "own_wavenumber_cm⁻¹": 914, "quartiles_cm⁻¹": [930, 930, 930]}], "harmonic_zero_point_energy_saved_by_D_meV": 94}, {"atom": "N#1", "neighbours_Å": {"H#2": 1.013, "Ga#4": 1.917, "Ga#3": 1.917, "Zn#5": 2.005}, "principal_axes": [{"axis": "-0.17 -0.11 0.98", "force_constant_eV/Å²": 46.1, "own_wavenumber_cm⁻¹": 946, "quartiles_cm⁻¹": [340, 440, 540]}, {"axis": "-0.51 0.86 0.01", "force_constant_eV/Å²": 23.0, "own_wavenumber_cm⁻¹": 668, "quartiles_cm⁻¹": [640, 700, 700]}, {"axis": "0.85 0.49 0.20", "force_constant_eV/Å²": 17.2, "own_wavenumber_cm⁻¹": 579, "quartiles_cm⁻¹": [540, 590, 640]}]}], "bonds_by_method_Å": {"H#2···O#6": {"r²SCAN": 2.049, "HSE06": 2.054, "PBEsol": 2.026, "RPBE": 2.033}, "N#1–H#2": {"r²SCAN": 1.013, "HSE06": 1.012, "PBEsol": 1.029, "RPBE": 1.02}}, "host_crystal": {"primitive_cell_Å": ["6.6346 0.0248 0.0275", "-1.6479 2.8543 0.0000", "1.6985 0.9806 8.6074"], "supercell_matrices": {"84 sites": [[1, 2, -1], [0, -2, -1], [-1, 2, 0]]}}, "run_times": ["r²SCAN relaxation, force constants and local modes, in VASP, in the small cell (85 atoms): 5,600 s on 16 vCPUs (AMD EPYC).", "HSE06 relaxation and displacements, in VASP, in the small cell (85 atoms): 4,270 s on 32 vCPUs (Intel Xeon).", "PBEsol relaxation and displacements, in VASP, in the small cell (85 atoms): 549 s on 16 vCPUs (AMD EPYC).", "RPBE relaxation and displacements, in VASP, in the small cell (85 atoms): 921 s on 16 vCPUs (AMD EPYC).", "r²SCAN single point at another spin, in VASP, in the small cell (85 atoms): 547 s on 16 vCPUs (Intel Xeon)."]}